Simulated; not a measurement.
{"property": "local vibrational modes of a defect", "host": "monoclinic ZrO₂", "formula": "ZrO2", "defect": "an interstitial C", "symbol": "C_i", "charge": "+2", "space_group_of_the_host": "P2_1/c", "series": ["Local modes of an interstitial atom in monoclinic ZrO₂", "Local modes of C_i in monoclinic ZrO₂, by charge", "Local modes of C_i(+2) across hosts"], "method": "Every value is calculated by DFT, and not measured, in the plane-wave PAW program VASP 6.6.1, and is in the meta-GGA r²SCAN unless it's under another method's name. The cell has 72 sites, on the lattice of r²SCAN in our DFT code, with one mean-value k-point, a cutoff of 500 eV and the PAW files C_GW_new, O_GW_new and Zr_sv_GW. Its charge has a uniform background, and its forces no correction for that. Each run began with a rough one in PBEsol, from neutral atoms, whose mismatch in charge can set off a BRMIX warning there. The form and spin that it starts from were the lowest at this charge in HSE06, in a search of many sites, shapes and spins in our DFT code, in which this charge is stable for some Fermi levels. That leaves out states whose carrier spreads into the host's bands. Such a search misses a lower form in about 4% of cases. r²SCAN relaxed that start, and moved the light atom (C#1) by ±0.02 Å along three axes. The other force constants began as the perfect supercell's in r²SCAN, with guessed springs for new bonds. Those that a local mode needs were then calculated, by further moves along it, until at least 95% of it lay along calculated moves. That analysis is by our own code. To compare methods, the screened hybrid HSE06 and the GGAs PBEsol and RPBE were each set to relax the defect in that cell, and to move it there along the highest of those modes, up to three (only the highest of a degenerate set), allowing for a small change in their shape. All keep that one lattice. Each method's own would change its values. There is no dispersion term, spin–orbit coupling, temperature or zero-point expansion of the lattice.", "lab_check": "For modes of heavier atoms, r²SCAN passed a check against 45 measured lines in semiconductors, with none in an oxide. It found no mode for one. Its harmonic values of the rest were 2.0% off on average and 9% at worst, and its changes between defects in one host were 8% off, with the right sign in 269 of the 270 that were over 3%. HSE06 was about 2% off, and PBEsol and RPBE 3 to 4% too low. Over both H and heavier atoms, 45 isotope shifts were 4.6% off. Most of the measured lines were read in abstracts, reviews and tables, and no mode in a gap of the host's bands was among them.", "known_error": "In 95 defects in oxides, nitrides and other crystals with wide gaps, a cell of about twice this size changed local modes by 0.5% on average and 2.6% at most, but for one that relaxed otherwise. A 2×2×2 k-mesh changed those of about 120 defects by 0.2% on average and 3% at most. Harder PAW files at 950 eV changed 115 defects' modes by 0.5% on average and 7% at most. Moving every atom changed three defects' by at most 0.2%. A mode near a band's edge can count as local in one cell and not in another, and one can be missed if it's weakly localised, above all in a gap, or if it lies mostly on a displaced neighbour. Under 1,000 cm⁻¹ HSE06's values, which come from its forces, are now and then rough. ", "definitions": "A local mode here lies outside the perfect crystal's phonon bands (over 1% above their top, or in a gap and 2.5% clear of them), and has at least 30% of its kinetic energy on the light atoms and their neighbours. The defect's other atoms may have modes of their own, which are given apart, and only where they were calculated and lie over 2% above the bands. The point group is that of the atoms within about 3 Å of the defect, to 0.05 Å. Modes that it makes degenerate are given as one, at their mean, since the cell's shape and its k-points can split them, and can lower the point group too. Wavenumbers are harmonic unless they're called anharmonic, and are for each element's commonest isotope. Whether a mode shows in infrared absorption or Raman scattering isn't calculated. A light atom's force constants and own wavenumbers are with every other atom held, along its three principal axes, and aren't lines of a spectrum. Its quartiles are those of the wavenumbers among which its kinetic energy along that axis is shared once all atoms move. Inside the host's bands these are rough, since they rest mostly on the perfect crystal's force constants, and are no sharp lines. A small v is a vacancy.", "structure_in_r²SCAN": {"shape": "One C lies between the sites, with 2 O at 1.31 to 1.32 Å and 2 Zr at 2.36 to 2.63 Å.", "point_group": "C1", "atoms_Å": {"C#1": "0.000 0.000 0.000", "O#2": "0.283 0.866 -0.939", "O#3": "0.657 -1.132 -0.203", "Zr#4": "-1.243 0.366 1.977", "Zr#5": "2.381 -0.020 -1.119"}, "largest_force_left_eV/Å": 0.008}, "electrons_in_r²SCAN": {"net_spin_μB": 0, "least_gap_within_one_spin_at_the_k_point_eV": 3.38, "energies_of_other_net_spins_above_it_unrelaxed_eV": {"2 μB": 2.58}}, "top_of_the_host's_phonon_bands_in_r²SCAN": "806 cm⁻¹, from the force constants of a perfect cell of 144 sites. Those lack the long-range field of the longest longitudinal optical waves, which may lie higher, or in a gap. Without that field a gap among the optical bands can also close, and a mode in it then isn't listed.", "local_modes": [{"r²SCAN_wavenumber_cm⁻¹": 1282, "degeneracy": 1, "lies": "59% above the host's phonon bands", "shares_of_its_kinetic_energy": {"C#1": 0.63, "O#2": 0.27, "O#3": 0.09}, "moves_for_a_longest_of_1": {"C#1": "-0.57 -0.10 0.81", "O#2": "0.17 0.33 -0.43", "O#3": "0.20 -0.24 -0.12"}, "changes_of_bonds_with_those_moves": {"C#1–O#2": 1.34, "C#1–O#3": 0.65, "C#1–Zr#4": -0.98, "C#1–Zr#5": 0.88}, "isotopes_in_r²SCAN": [{"change": "¹³C in place of ¹²C at C#1", "wavenumber_cm⁻¹": 1250, "shift_cm⁻¹": -31.2}, {"change": "¹⁸O in place of ¹⁶O at O#2", "wavenumber_cm⁻¹": 1263, "shift_cm⁻¹": -18.3}], "by_method_cm⁻¹": {"r²SCAN": 1282, "HSE06": 1333, "PBEsol": 1254, "RPBE": 1249, "r²SCAN on a shifted 2×2×2 k-mesh": 1283}, "methods'_range_as_%_of_their_mean": 6.5}, {"r²SCAN_wavenumber_cm⁻¹": 1173, "degeneracy": 1, "lies": "45% above the host's phonon bands", "motion": "C#1 moves to and fro between O#2 and O#3, lengthening one distance as it shortens the other: an asymmetric stretch.", "shares_of_its_kinetic_energy": {"C#1": 0.68, "O#3": 0.23, "O#2": 0.08}, "moves_for_a_longest_of_1": {"C#1": "-0.32 0.94 -0.12", "O#2": "-0.02 -0.24 0.18", "O#3": "0.25 -0.43 -0.08"}, "changes_of_bonds_with_those_moves": {"C#1–O#2": -0.92, "C#1–O#3": 1.45, "C#1–Zr#4": -0.22, "C#1–Zr#5": 0.25}, "isotopes_in_r²SCAN": [{"change": "¹³C in place of ¹²C at C#1", "wavenumber_cm⁻¹": 1142, "shift_cm⁻¹": -30.9}, {"change": "¹⁸O in place of ¹⁶O at O#3", "wavenumber_cm⁻¹": 1158, "shift_cm⁻¹": -15.3}], "by_method_cm⁻¹": {"r²SCAN": 1173, "HSE06": 1241, "PBEsol": 1171, "RPBE": 1143, "r²SCAN on a shifted 2×2×2 k-mesh": 1176}, "methods'_range_as_%_of_their_mean": 8.3}, {"r²SCAN_wavenumber_cm⁻¹": 839, "degeneracy": 1, "lies": "4% above the host's phonon bands, but so near them that the longest longitudinal optical waves, which the cell lacks, may reach it", "shares_of_its_kinetic_energy": {"O#2": 0.45, "O#3": 0.4, "C#1": 0.11}, "moves_for_a_longest_of_1": {"C#1": "0.40 -0.03 -0.40", "O#2": "-0.39 0.92 -0.11", "O#3": "-0.03 -0.81 0.46"}, "changes_of_bonds_with_those_moves": {"C#1–O#2": 0.24, "C#1–O#3": 0.33, "C#1–Zr#4": 0.57, "C#1–Zr#5": -0.54}, "isotopes_in_r²SCAN": [{"change": "¹³C in place of ¹²C at C#1", "wavenumber_cm⁻¹": 836, "shift_cm⁻¹": -3.8}], "by_method_cm⁻¹": {"r²SCAN": 839, "HSE06": 849, "PBEsol": 812, "RPBE": 818, "r²SCAN on a shifted 2×2×2 k-mesh": 839}, "methods'_range_as_%_of_their_mean": 4.5}], "light_atoms_in_r²SCAN": [{"atom": "C#1", "neighbours_Å": {"O#2": 1.308, "O#3": 1.325, "Zr#4": 2.364, "Zr#5": 2.631}, "principal_axes": [{"axis": "-0.63 -0.02 0.78", "force_constant_eV/Å²": 50.7, "own_wavenumber_cm⁻¹": 1072, "quartiles_cm⁻¹": [610, 1280, 1280]}, {"axis": "-0.25 0.95 -0.18", "force_constant_eV/Å²": 42.6, "own_wavenumber_cm⁻¹": 983, "quartiles_cm⁻¹": [350, 1170, 1170]}, {"axis": "0.74 0.31 0.60", "force_constant_eV/Å²": 13.5, "own_wavenumber_cm⁻¹": 553, "quartiles_cm⁻¹": [430, 610, 640]}]}], "bonds_by_method_Å": {"mean from C#1 to O#2 and O#3": {"r²SCAN": 1.316, "HSE06": 1.307, "PBEsol": 1.321, "RPBE": 1.327, "r²SCAN on a shifted 2×2×2 k-mesh": 1.316}}, "host_crystal": {"primitive_cell_Å": ["5.1534 0.0000 -0.0098", "0.0000 5.2249 0.0000", "-0.8617 0.0000 5.2606"], "supercell_matrices": {"72 sites": [[-1, 1, 1], [-1, -1, 1], [1, 0, 2]]}}, "run_times": ["r²SCAN relaxation, force constants and local modes, in VASP, in the small cell (73 atoms): 1,928 s on 16 vCPUs (AMD EPYC).", "HSE06 relaxation and displacements, in VASP, in the small cell (73 atoms): 2,665 s on 32 vCPUs (Intel Xeon).", "PBEsol relaxation and displacements, in VASP, in the small cell (73 atoms): 445 s on 16 vCPUs (Intel Xeon).", "RPBE relaxation and displacements, in VASP, in the small cell (73 atoms): 433 s on 16 vCPUs (Intel Xeon).", "r²SCAN relaxation and displacements, in VASP, in the small cell, on a 2×2×2 k-mesh (73 atoms): 2,255 s on 16 vCPUs (AMD EPYC).", "r²SCAN single point at another spin, in VASP, in the small cell (73 atoms): 184 s on 16 vCPUs (AMD EPYC)."]}